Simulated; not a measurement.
{"formula": "Zr5Ru6Sn", "space_group": "Immm", "property": "plasma frequency and Fermi velocity", "method": {"name": "r²SCAN", "program": "The DFT code and BoltzTraP2 26.3.1", "known_error": "In our tests on 28 metals, its plasma frequencies missed the measured ones by 13% in the median and were mostly too high, most of all in the magnets Fe and FeSn, at 1.7 and 2.6 times the measured."}, "notes": ["BoltzTraP2 interpolated the bands from 3306 irreducible k-points. The sums over the Fermi surface are at 300 K, without spin–orbit coupling. The plasma frequency is Drude's, unscreened. All electrons are taken to have one mean free path λ, which isn't calculated. Correlations that make electrons heavier are left out."], "values": {"plasma_frequency_eV": 1.97, "rms_fermi_velocity_1e5_m_per_s": 4.34, "resistivity_times_mean_free_path_1e-16_ohm_m2": 58.9, "lowest_plasma_frequency_eV": 1.85, "highest_plasma_frequency_eV": 2.17, "resistivity_times_mean_free_path_along_best_axis_1e-16_ohm_m2": 49.2, "resistivity_times_mean_free_path_along_worst_axis_1e-16_ohm_m2": 66.2}, "structure": {"cell": {"a": 4.589, "b": 6.499, "c": 13.792}, "sites": [["Zr", "2a", 0, 0, 0], ["Zr", "4i", 0, 0, 0.3389], ["Zr", "4j", 0.5, 0, 0.1687], ["Ru", "4h", 0, 0.2559, 0.5], ["Ru", "8l", 0, 0.2477, 0.1678], ["Sn", "2d", 0.5, 0, 0.5]], "relaxed_in": "r²SCAN", "starting_structure": "a guess, made by putting other elements into another crystal's structure, and relaxing or resizing it with learned potentials"}, "ground_state": {"method": "r²SCAN", "program": "dft", "energy_above_hull_meV_per_atom": 12, "magnetic_order": "none"}, "notes_on_the_results": {"notes": ["The plasma frequency is 2.17 eV along a, 1.86 along c and 1.85 along b, with a root mean square of 1.97. On their own k-mesh, these sums have 0.13 states per eV and atom at the Fermi level.", "The resistivity times λ is 49.2 × 10⁻¹⁶ Ω m² along a, 64.5 along b and 66.2 along c, with a harmonic mean of 58.9."]}, "run_times": {"this_property": ["r²SCAN single point with band energies, 13 runs (12 atoms, 240 k-points): from 11 s (bands at 66 k-points) to 33 s (bands at 826 k-points) on 16 vCPUs (AMD EPYC), summing to 5.7 min.", "BoltzTraP2, band interpolation and Boltzmann transport, 4 runs (12 atoms, 6 bands): from 3 s (66 irreducible k-points) to 10 s (1,178 irreducible k-points) on 4 vCPUs (AMD EPYC), summing to 21 s.", "BoltzTraP2, band interpolation and Boltzmann transport (12 atoms, 6 bands, 3,306 irreducible k-points): 36 s on 32 vCPUs (AMD EPYC).", "Together these used 1.9 vCPU-hours."]}}